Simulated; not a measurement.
{"property": "segregation of a dopant, solute or vacancy to a planar fault", "host": "Cu", "host_structure": "fcc", "fault": "top of the slip by 1/2[1 -1 0] on (1 1 0)", "guest": "Ag on a site of Cu", "series": ["Guests on sites of Cu at the top of the slip by 1/2[1 -1 0] on (1 1 0) in fcc Cu"], "definition": "A segregation energy is that of the cell with the guest at a site, less that with it at the reference, 10.8 Å from the fault's middle. A negative one means that the fault binds the guest. The crystal has slipped by 0.50 of the vector, where its energy is highest, so a negative one lowers the barrier to slip.", "method": "r²SCAN, with plane waves and PAW, in a fixed periodic cell of 136 sites, in which the faults lie 22 Å apart and the guest 8.8 Å from its images. The learned potential PET-MAD, which knows no charge, relaxed 15 starts, with the guest or its neighbours pushed off each site. r²SCAN relaxed every atom, from each ideal site, keeping each start's symmetry, with each atomic plane's centre held sideways. The plane waves faded out smoothly about a cutoff of 450 eV, with Gaussian smearing of 0.2 eV, and energies are taken to zero width. It was relaxed on 4×4×1 k-points, and its energy is on 7×7×2. The DFT code's search for lower electronic states ran on each final structure, on the coarser mesh, and included magnetic ones. PBEsol and RPBE repeated the main sites as single points on r²SCAN's structures, at 360 and 360 eV. The structures were scaled by 0.997 for PBEsol and 1.027 for RPBE, which brings the pure host to that functional's own volume. There is no spin–orbit coupling, and no vibration or temperature. Neighbours are listed out to 3.08 Å, or to 1.22 times the nearest one's distance if that is more.", "known_errors": "These segregation energies haven't been checked against measurements. Wider or longer cells, or denser k-meshes, moved the energies of ten substitutional solutes in nonmagnetic elemental metals by 0.005 eV (5%) on average, and at most by 0.02. Larger cells weren't tried in compounds. A search with three times the starts and no symmetry changed one of 13 cases drawn at random, none of them an interstitial, by over 0.01 eV. That was Ni in TiN, by 0.06, which can leave its site in several directions. A metal's expansion is an estimate, corrected by the finer mesh's stress and a guessed stiffness, and can differ by 0.05 Å from its relaxed structure's.", "segregation_energy_on_the_site_nearest_the_fault's_middle_eV": {"r2SCAN": -0.058, "PBEsol": -0.033, "RPBE": -0.042}, "agreement": "The methods agree on the sign. They span 0.025, or 56% of their mean size.", "sites": [{"height_ang": -0.75, "segregation_energy_eV": {"r2SCAN": -0.058, "PBEsol": -0.033, "RPBE": -0.042}, "r2SCAN": {"without_the_guest": {"neighbours_ang": "2 Cu at 2.328, 1 Cu at 2.465, 4 Cu at 2.476, 2 Cu at 2.528, 2 Cu at 2.932", "bader_charge_e": -0.02}, "neighbours_ang": "2 Cu at 2.433, 4 Cu at 2.587, 1 Cu at 2.616, 2 Cu at 2.626, 2 Cu at 2.891", "move_off_the_site_ang": 0.1, "bader_charge_e": -0.14, "segregation_on_the_coarser_mesh_eV": -0.063}}, {"height_ang": -1.9, "segregation_energy_eV": {"r2SCAN": -0.049, "PBEsol": -0.045, "RPBE": -0.041}, "r2SCAN": {"without_the_guest": {"neighbours_ang": "4 Cu at 2.476, 2 Cu at 2.528, 4 Cu at 2.551, 1 Cu at 2.557, 2 Cu at 2.932", "bader_charge_e": 0.01}, "neighbours_ang": "4 Cu at 2.557, 2 Cu at 2.591, 4 Cu at 2.625, 1 Cu at 2.664, 2 Cu at 2.878", "move_off_the_site_ang": 0.07, "bader_charge_e": -0.16, "segregation_on_the_coarser_mesh_eV": -0.05}}, {"height_ang": -3.21, "segregation_energy_eV": {"r2SCAN": 0.008}, "r2SCAN": {"without_the_guest": {"neighbours_ang": "1 Cu at 2.465, 1 Cu at 2.514, 4 Cu at 2.520, 2 Cu at 2.528, 4 Cu at 2.551", "bader_charge_e": 0.0}, "neighbours_ang": "1 Cu at 2.563, 6 Cu at 2.586, 1 Cu at 2.593, 4 Cu at 2.607", "move_off_the_site_ang": 0.01, "bader_charge_e": -0.17, "segregation_on_the_coarser_mesh_eV": 0.009}}, {"height_ang": -9.52, "segregation_energy_eV": {"r2SCAN": 0.003}, "r2SCAN": {"without_the_guest": {"neighbours_ang": "12 Cu at 2.529", "bader_charge_e": 0.0}, "neighbours_ang": "10 Cu at 2.590, 2 Cu at 2.601", "move_off_the_site_ang": 0.0, "bader_charge_e": -0.17, "segregation_on_the_coarser_mesh_eV": 0.001}}, {"height_ang": 10.78, "role": "the reference", "stands_at_eV": 0.0, "r2SCAN": {"without_the_guest": {"neighbours_ang": "12 Cu at 2.529", "bader_charge_e": 0.0}, "neighbours_ang": "10 Cu at 2.590, 2 Cu at 2.600", "move_off_the_site_ang": 0.0, "bader_charge_e": -0.17}}], "relaxation_volume_at_the_reference_from_the_cell's_pressure_r2SCAN_ang3": 6.2, "clean_fault_r2SCAN": {"energy_mJ_per_m2": 772, "expansion_along_the_normal_ang": 0.07, "volume_for_each_site_ang3": 11.47}, "perfect_crystal_r2SCAN": {"space_group": "Fm-3m (225)", "unstrained_cell_to_which_the_indices_refer": {"a_ang": 3.576, "b_ang": 3.576, "c_ang": 3.576, "alpha": 90.0, "beta": 90.0, "gamma": 90.0}, "bulk_modulus_at_fixed_shape_and_sites_GPa": 162}, "structures_r2SCAN": {"about": "The atoms are those nearest the guest, in Å from it, with z along the fault's normal.", "cell_ang": [[5.057, -7.151, 0.0], [5.057, 7.151, 0.0], [0.0, -1.788, 21.56]], "at_a_height_of_-0.75_ang": ["Ag 0.000 0.000 0.000", "Cu 0.000 1.885 1.539", "Cu 0.000 -1.884 1.539", "Cu 1.300 1.804 -1.323", "Cu -1.301 -1.802 -1.324", "Cu 1.301 -1.802 -1.324", "Cu -1.300 1.804 -1.323", "Cu 0.000 0.001 -2.616", "Cu 2.623 0.001 -0.126", "Cu -2.623 0.001 -0.126", "Cu 1.256 0.001 2.604", "Cu -1.256 0.001 2.604", "Cu -2.492 -1.780 1.393", "Cu 2.492 -1.780 1.393", "Cu 2.491 1.782 1.393", "Cu -2.491 1.782 1.393", "Cu 0.000 -3.525 -0.123", "Cu 0.000 3.528 -0.121", "Cu 2.538 0.001 -2.588", "Cu -2.538 0.001 -2.588", "Cu 0.000 -1.801 3.930", "Cu 0.000 1.803 3.930", "Cu 2.528 3.577 -0.101", "Cu -2.528 3.577 -0.101", "Cu 3.809 1.815 -1.276", "Cu -3.809 1.815 -1.276", "Cu 0.000 3.567 -2.595", "Cu 0.000 -3.565 -2.597", "Cu 1.267 1.786 -3.847", "Cu -1.267 -1.784 -3.847"], "at_the_reference": ["Ag 0.000 0.000 0.000", "Cu 2.588 0.000 0.000", "Cu -2.588 0.000 0.000", "Cu 1.293 -1.827 1.303", "Cu 1.293 -1.827 -1.303", "Cu 1.293 1.827 1.303", "Cu 1.293 1.827 -1.303", "Cu -1.293 -1.827 1.303", "Cu -1.293 -1.827 -1.303", "Cu -1.293 1.827 1.303", "Cu -1.293 1.827 -1.303", "Cu 0.000 0.000 -2.600", "Cu 0.000 0.000 2.600", "Cu 0.000 3.563 0.000", "Cu 0.000 -3.563 0.000", "Cu 2.528 0.000 -2.532", "Cu 2.528 0.000 2.532", "Cu -2.528 0.000 -2.532", "Cu -2.528 0.000 2.532", "Cu -2.528 -3.576 0.000", "Cu -2.528 3.576 0.000", "Cu 3.801 -1.799 1.271", "Cu 3.801 1.799 -1.271", "Cu -3.801 -1.799 1.271", "Cu -3.801 1.799 -1.271", "Cu 0.000 -3.580 2.549", "Cu 0.000 3.580 -2.549", "Cu 0.000 3.580 2.549", "Cu 0.000 -3.580 -2.549", "Cu 1.266 -1.790 3.820"]}, "run_times": ["r²SCAN relaxation of the perfect crystal, in the DFT code (1 atoms): 12 s on 8 vCPUs (AMD EPYC).", "r²SCAN single points of the perfect crystal, in the DFT code (17 atoms): 338 s on 8 vCPUs (AMD EPYC).", "r²SCAN relaxations and single points along a slip, in the DFT code (17 atoms): 1,095 s on 16 vCPUs (AMD EPYC).", "a search of a guest's sites and forms on the learned potential PET-MAD (136 atoms): 83 s on 16 vCPUs (AMD EPYC).", "r²SCAN runs of the wide cell without a guest, in the DFT code, 2 runs (136 atoms): 197 to 1,100 s each on 16 vCPUs (Intel Xeon, Intel Xeon 6975P-C).", "r²SCAN relaxation and single point of a guest at one site, in the DFT code, 5 runs (136 atoms): 1,345 to 2,269 s each on 16 vCPUs (AMD EPYC 9755, Intel Xeon, Intel Xeon 6975P-C).", "PBEsol search for the perfect crystal's volume, in the DFT code (1 atoms): 4 s on 8 vCPUs (AMD EPYC).", "PBEsol single points on r²SCAN's structures, in the DFT code, 3 runs (136 atoms): 483 to 1,379 s each on 16 vCPUs (AMD EPYC 9755, Intel Xeon 6975P-C).", "RPBE search for the perfect crystal's volume, in the DFT code (1 atoms): 6 s on 8 vCPUs (AMD EPYC).", "RPBE single points on r²SCAN's structures, in the DFT code, 3 runs (136 atoms): 505 to 627 s each on 16 vCPUs (Intel Xeon, Intel Xeon 6975P-C)."]}